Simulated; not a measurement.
{"series": "Ordered monolayers: R = butyl; Ge(100)-(2×1), with one H on each dimer atom; 3.13 molecules per nm²", "what_changes": "the head", "about": "These values are gathered from the members' own records, and the series may have further members that aren't given here. A pair of members is compared in the methods that have both. The methods disagree on it if two put it in opposite orders, each by more than any stated margin, and it's otherwise too close to tell if one is within that margin. Signs are counted likewise. A percentage is null where the mean size is within the margin. Agreement between methods doesn't show that they're right.", "quantities": [{"quantity": "the energy of the equation, per molecule, in eV", "methods_and_checks": ["Plane-wave PAW DFT in VASP 6.6.1, at 0 K with no vibrations. rev-vdW-DF2 relaxed the structures, and r²SCAN+rVV10, optB88-vdW and BEEF-vdW are single points on those. These calculations missed our marks against measured monolayers, as their changes of work function are off by 69 to 87%, mostly too negative, and their energies are unchecked. A second, harder search of 55 random layers found a packing over 0.1 eV lower for 3 of them, by up to 0.3 eV (16%). It moved their changes of work function, which depend strongly on the packing, by about 0.14 eV (12%) on average, and by up to 1.6 eV."], "members": [{"member": "Ge–H* + R–CH=CH₂ → Ge–CH₂CH₂R*", "rev-vdW-DF2": -1.62, "r²SCAN+rVV10": -1.73, "optB88-vdW": -1.77, "BEEF-vdW": -1.35}, {"member": "Ge–H* + R–C≡CH → Ge–CH=CHR*", "rev-vdW-DF2": -2.15, "r²SCAN+rVV10": -2.27, "optB88-vdW": -2.29, "BEEF-vdW": -1.94}], "agreement": {"margin": 0.1, "all methods": {"on_each_member's_sign": {"agree": 2, "disagree": 0}, "on_each_pair's_order": {"agree": 1, "disagree": 0}}, "r²SCAN+rVV10 against rev-vdW-DF2": {"on_each_member's_sign": {"agree": 2, "disagree": 0}, "on_each_pair's_order": {"agree": 1, "disagree": 0}, "mean_difference": -0.115, "mean_absolute_difference_as_percent_of_the_mean_size": 6.1, "mean_absolute_difference_in_changes_between_members_as_percent_of_their_mean_size": 1.9}, "optB88-vdW against rev-vdW-DF2": {"on_each_member's_sign": {"agree": 2, "disagree": 0}, "on_each_pair's_order": {"agree": 1, "disagree": 0}, "mean_difference": -0.145, "mean_absolute_difference_as_percent_of_the_mean_size": 7.7, "mean_absolute_difference_in_changes_between_members_as_percent_of_their_mean_size": 1.9}, "BEEF-vdW against rev-vdW-DF2": {"on_each_member's_sign": {"agree": 2, "disagree": 0}, "on_each_pair's_order": {"agree": 1, "disagree": 0}, "mean_difference": 0.24, "mean_absolute_difference_as_percent_of_the_mean_size": 12.7, "mean_absolute_difference_in_changes_between_members_as_percent_of_their_mean_size": 11.3}}}, {"quantity": "the change of work function, in eV", "methods_and_checks": ["Plane-wave PAW DFT in VASP 6.6.1, at 0 K with no vibrations. rev-vdW-DF2 relaxed the structures, and r²SCAN+rVV10, optB88-vdW and BEEF-vdW are single points on those. These calculations missed our marks against measured monolayers, as their changes of work function are off by 69 to 87%, mostly too negative, and their energies are unchecked. A second, harder search of 55 random layers found a packing over 0.1 eV lower for 3 of them, by up to 0.3 eV (16%). It moved their changes of work function, which depend strongly on the packing, by about 0.14 eV (12%) on average, and by up to 1.6 eV."], "members": [{"member": "Ge–H* + R–CH=CH₂ → Ge–CH₂CH₂R*", "rev-vdW-DF2": -0.65, "r²SCAN+rVV10": -0.65, "optB88-vdW": -0.66, "BEEF-vdW": -0.67}, {"member": "Ge–H* + R–C≡CH → Ge–CH=CHR*", "rev-vdW-DF2": -0.8, "r²SCAN+rVV10": -0.81, "optB88-vdW": -0.8, "BEEF-vdW": -0.81}], "agreement": {"margin": 0.3, "all methods": {"on_each_member's_sign": {"agree": 2, "disagree": 0}, "on_each_pair's_order": {"agree": 0, "disagree": 0, "too_close_to_tell": 1}}, "r²SCAN+rVV10 against rev-vdW-DF2": {"on_each_member's_sign": {"agree": 2, "disagree": 0}, "on_each_pair's_order": {"agree": 0, "disagree": 0, "too_close_to_tell": 1}, "mean_difference": -0.005, "mean_absolute_difference_as_percent_of_the_mean_size": 0.7, "mean_absolute_difference_in_changes_between_members_as_percent_of_their_mean_size": null}, "optB88-vdW against rev-vdW-DF2": {"on_each_member's_sign": {"agree": 2, "disagree": 0}, "on_each_pair's_order": {"agree": 0, "disagree": 0, "too_close_to_tell": 1}, "mean_difference": -0.005, "mean_absolute_difference_as_percent_of_the_mean_size": 0.7, "mean_absolute_difference_in_changes_between_members_as_percent_of_their_mean_size": null}, "BEEF-vdW against rev-vdW-DF2": {"on_each_member's_sign": {"agree": 2, "disagree": 0}, "on_each_pair's_order": {"agree": 0, "disagree": 0, "too_close_to_tell": 1}, "mean_difference": -0.015, "mean_absolute_difference_as_percent_of_the_mean_size": 2.1, "mean_absolute_difference_in_changes_between_members_as_percent_of_their_mean_size": null}}}]}